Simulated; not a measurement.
{"formula": "MgTa3Ru4", "space_group": "I4/mmm", "property": "Bader charges", "method": {"name": "r²SCAN, with Bader's analysis of the density", "program": "our DFT code", "known_error": "In our tests on over 100 crystals, our DFT code's and VASP's mean charges of an element differed by 0.01 e in the median, and by about 0.3 e at most, in perchlorates, where our DFT code's match a calculation with all the electrons."}, "notes": ["Sites are numbered by element in the order of the structure's list, and are given only where an element's atoms differ by 0.05 e or more.", "A Bader charge is not an oxidation state: in a salt it's usually smaller, and in an alloy it also counts how the atoms share the space.", "Our own script averages the atoms' charges, and gives any maximum of the density on a bond between two like atoms of a non-metal or metalloid to those atoms.", "Electrons between the atoms, as in an electride, count as an atom's unless the density has a maximum there.", "The values leave out spin–orbit coupling."], "caution": "The crystal's structure or ground state is in some doubt; see the notes after the results.", "structure": {"cell": {"a": 4.427, "c": 12.519}, "sites": [["Mg", "2a", 0, 0, 0], ["Ta", "2b", 0, 0, 0.5], ["Ta", "4e", 0, 0, 0.2474], ["Ru", "8g", 0, 0.5, 0.1254]], "relaxed_in": "r²SCAN", "starting_structure": "a guess, made by putting other elements into another crystal's structure, and relaxing or resizing it with learned potentials"}, "values": {"mean_charges_e": {"Mg": 1.6, "Ta": 1.23, "Ru": -1.32}, "charges_of_unlike_sites_e": {"Ta1": 1.15, "Ta2": 1.27}, "mean_basin_volumes_Å3": {"Mg": 4.8, "Ta": 13.5, "Ru": 19.4}}, "ground_state": {"method": "r²SCAN", "program": "our DFT code", "energy_above_hull_meV_per_atom": 0, "magnetic_order": "none"}, "notes_on_the_results": {"notes": ["The remaining notes are on the crystal's structure and ground state.", "Learned potentials relaxed some other structures of this formula and put them higher, and DFT didn't calculate them, so one may still be lower."]}, "run_times": {"this_property": ["Our DFT code, r²SCAN single point with Bader charges (8 atoms, 800 k-points): 43 s on 4 vCPUs (AMD EPYC)."]}}